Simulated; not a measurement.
{"material": "R-3m Bi₄Se₃(0001) on P-3m1 CaMg₂N₂(0001)", "family": "metals on semiconductors and insulators", "design": {"substrate": "CaMg2N2", "film": "Bi4Se3", "fit": 1}, "method": "One abrupt interface between two stoichiometric slabs in vacuum, at 0 K, with the film strained to the substrate. Indices are on the axes of each space group's standard setting. Each crystal was relaxed beforehand in r²SCAN+rVV10 in VASP. The learned potential PET-MAD ranked its faces and endings, and with D3 chose the arrangement, and but for magnetic metals and some other magnets set the film's thinning and inner displacements and each slab's far face, which DFT holds as they are. r²SCAN+rVV10 in our DFT code (PAW, 480 eV, dipole correction) relaxed up to 6 Å on each side of the interface, and the same atoms of each slab alone, for up to three pairs of endings. The values are those of the pair with the highest work of separation less the cost of its two cuts, which is the potential's less what the bare slabs gain in DFT. Band edges are those of the unstrained bulk crystals in HSE06, plus any spin–orbit shift from r²SCAN in VASP, lined up by the atoms' potentials in each slab's middle, and followed to the interface along any field there.", "check_against_measurements": {"summary": "The barriers were compared with published measurements on 249 pairs, whatever face was measured and with a pair's two barriers related by its measured gap, and were 0.45 eV off for electrons and 0.53 for holes (root mean square), with the largest misses on wide gaps. Their differences between two substrates under one metal beat predicting none, though for electrons only narrowly without the gaps of over 5 eV, but those between two metals on one substrate didn't: they were 0.44 eV off against 0.38, though 70% of those measured at 0.2 eV or more had the right sign. The works were compared with those of 62 pairs, mostly from liquid drops on ceramics or glass and then raised by 28% (the median by which the solid metals' calculated surface energies exceed their liquids' measured surface tensions), and were 0.76 J/m² too high on average, most of all on nitrides, SiC and diamond, and their differences were worse than predicting none (1.04 against 0.54 J/m²). The dipole is unchecked. Where two metals' barriers were calculated to differ by 0.65 eV or more, the measured difference was typically a third of that, so a ranking of metals is the calculation's, and may not hold in real contacts. The 25 electron barriers that were calculated at 0.6 eV or less, with 1.5 eV or more for holes, were 0.5 eV too low on average. About a fifth of the library was added after this comparison: most of its magnets, ordered alloys and semimetals, every crystal of over 24 atoms, and those with Pr, Nd or a noble gas. Eleven electron barriers with those metals, seven of them Cr's, were then 0.77 eV off, or 0.43 without Cr on BN, which was 2.2 eV too low. Three more were stopped unfinished.", "properties": {"electron barrier": {"bar": "missed, with an error in a change of substrate of 0.63 eV, against a bar of 0.40 and 1.31 for predicting no change", "least_change_taken_as_resolved": "0.65 eV"}, "hole barrier": {"bar": "missed, with an error in a change of substrate of 0.80 eV, against a bar of 0.40 and 1.71 for predicting no change", "least_change_taken_as_resolved": "0.8 eV"}}, "failed": {"a barrier's change between two metals on one substrate": "an error of 0.44 eV, against a bar of 0.40 and 0.38 for predicting no change", "work of separation": "an error in a change of 1.04 J/m², against a bar of 0.45 and 0.54 for predicting no change"}}, "known_limit": "Against measurements of liquid metals on crystals with a gap, this method's works of separation did worse than predicting no change. They are those of ideal, clean faces, and can be many times the measured ones, above all on diamond, SiC and nitrides.", "warnings": ["Nothing tests how far the two crystals would react in time, or whether this interface could be grown. Other faces, endings or oxygen contents can give very different values."], "caution": "Some of these results are doubtful; see the notes after them.", "substrate": {"formula": "CaMg2N2", "space_group": "P-3m1", "lattice_lengths_A": [3.523, 3.523, 6.041], "face": "(0001)", "cells_in_the_ending": 1, "outer_planes_before_relaxing": "Mg, N at 0.6 Å, Ca at 2.2 Å", "on_the_relaxed_bare_face": "each element's outermost atom lies at a depth of 0.0 Å for Mg, 0.6 Å for N and 2.2 Å for Ca", "hse06_gap_eV": 3.31, "r2scan_rvv10_gap_without_spin_orbit_coupling_eV": 2.78, "spin_orbit_coupling_included": false, "bare_ionisation_energy_eV": 3.78, "bare_electron_affinity_eV": 0.47}, "film": {"formula": "Bi4Se3", "space_group": "R-3m", "lattice_lengths_A": [4.275, 4.275, 40.73], "face": "(0001)", "cells_in_the_ending": 1, "outer_planes_before_relaxing": "Se, Bi at 1.5 Å", "on_the_relaxed_bare_face": "each element's outermost atom lies at a depth of 0.0 Å for Se and 1.5 Å for Bi", "note": "The lattice lengths are the unstrained crystal's, and the bare levels the strained film's.", "bare_work_function_eV": 4.83}, "fit": "9 cells of Bi₄Se₃(0001) on 13 of CaMg₂N₂(0001), with [2-1-10] along [7-5-20], in 139.7 Å² and 258 atoms; the film is strained by −0.9% and −0.9% in the plane and +1.9% along its normal", "values": {"electron_barrier_eV": 2.83, "hole_barrier_eV": 0.47, "work_of_separation_J_per_m2": 0.55, "shortest_distance_across_A": 2.74, "interface_dipole_eV": 1.52}, "standard_errors": {"electron_barrier_eV": 0.2, "hole_barrier_eV": 0.2, "interface_dipole_eV": 0.2}, "definitions": {"electron_barrier_eV": "The substrate's conduction edge less the Fermi level.", "hole_barrier_eV": "The Fermi level less the substrate's valence edge.", "work_of_separation_J_per_m2": "The energy to part the interface into two relaxed slabs, with the film still strained.", "shortest_distance_across_A": "The shortest distance between an atom of the substrate and one of the film.", "interface_dipole_eV": "How far joining raises the film's levels against the substrate's, from where a common vacuum level puts them.", "standard_errors": "Rough allowances for tied endings, a field in a slab, charge in r²SCAN's bands or a semimetal's gap on the k-mesh. They aren't statistical, and leave out the method's own error."}, "search": ["the learned potential PET-MAD, with D3's dispersion, relaxed 32 placings of 2 pairs of endings, and has a work of separation of 0.73 J/m² for this one", "CaMg₂N₂ ends, before relaxing and in one cell of its face, in Mg, N at 0.6 Å, Ca at 2.2 Å", "Bi₄Se₃ ends, before relaxing and in one cell of its face, in Se, Bi at 1.5 Å"], "other_endings": ["in the same DFT with Bi₄Se₃ ending in Bi, Bi at 1.7 Å, which ranks 0.06 J/m² behind: electron barrier 2.81 eV, hole barrier 0.50 eV, dipole +1.05 eV and work of separation 0.48 J/m², with a bare work function of 4.32 eV for Bi₄Se₃ and Bi–Mg nearest across (its joined cell's furthest atom, of Bi, moved 0.13 Å; less sure, for charge in r²SCAN's own bands)"], "bonding": "shortest distance across 2.74 Å (Se–Mg, the film's atom first); contacts within 1.17 times their covalent radii and 0.7 Å of both atoms' shortest: Se–Mg 5.7 per nm² at 2.74–2.99 Å", "structure": {"cell_A": [[-3.523, 12.205, 0.0], [-8.808, -9.153, 0.0], [0.0, 0.0, 44.8]], "symbols": "Mg N Ca N Mg Mg N Ca N Mg Mg N Ca N Mg Mg N Ca N Mg Mg N Ca N Mg Mg N Ca N Mg Mg N Ca N Mg Mg N Ca N Mg Mg N Ca N Mg Mg N Ca N Mg Mg N Ca N Mg Mg N Ca N Mg Mg N Ca N Mg Mg N Ca N Mg Mg N Ca N Mg Mg N Ca N Mg Mg N Ca N Mg Mg N Ca N Mg Mg N Ca N Mg Mg N Ca N Mg Mg N Ca N Mg Mg N Ca N Mg Mg N Ca N Mg Mg N Ca N Mg Mg N Ca N Mg Mg N Ca N Mg Mg N Ca N Mg Mg N Ca N Mg Mg N Ca N Mg Mg N Ca N Mg Mg N Ca N Mg Mg N Ca N Mg Mg N Ca N Mg Mg N Ca N Mg Mg N Ca N Mg Mg N Ca N Mg Mg N Ca N Mg Mg N Ca N Mg Mg N Ca N Mg Bi Bi Se Bi Se Bi Se Bi Bi Se Bi Se Bi Se Bi Bi Se Bi Se Bi Se Bi Bi Se Bi Se Bi Se Bi Bi Se Bi Se Bi Se Bi Bi Se Bi Se Bi Se Bi Bi Se Bi Se Bi Se Bi Bi Se Bi Se Bi Se Bi Bi Se Bi Se Bi Se", "substrate_atoms": 195, "positions_from_the_learned_potential_A": [[-5.28, -5.08, 7.24], [-7.05, -4.07, 7.84], [-7.04, -6.1, 9.44], [-5.28, -5.09, 11.06], [-7.05, -4.07, 11.61], [-5.28, -5.09, 13.3], [-7.05, -4.07, 13.86], [-7.05, -6.1, 15.47], [-5.28, -5.09, 17.09], [-7.05, -4.07, 17.65], [-5.29, -5.09, 19.35], [-7.05, -4.07, 19.85], [-7.04, -6.11, 21.54], [-5.26, -5.11, 23.04], [-7.04, -4.09, 23.74], [-7.05, -2.03, 7.24], [-8.81, -1.02, 7.84], [-8.8, -3.05, 9.44], [-7.05, -2.03, 11.06], [-8.81, -1.02, 11.61], [-7.05, -2.03, 13.3], [-8.81, -1.02, 13.86], [-8.81, -3.05, 15.47], [-7.05, -2.03, 17.09], [-8.81, -1.02, 17.65], [-7.05, -2.03, 19.35], [-8.81, -1.01, 19.86], [-8.8, -3.05, 21.54], [-7.04, -2.05, 23.05], [-8.79, -1.01, 23.75], [-8.81, 1.02, 7.24], [-10.57, 2.04, 7.84], [-10.56, 0.0, 9.44], [-8.81, 1.02, 11.06], [-10.57, 2.03, 11.61], [-8.81, 1.02, 13.3], [-10.57, 2.03, 13.86], [-10.57, 0.0, 15.47], [-8.81, 1.02, 17.09], [-10.57, 2.03, 17.65], [-8.81, 1.02, 19.35], [-10.57, 2.03, 19.86], [-10.56, 0.0, 21.53], [-8.81, 1.02, 23.08], [-10.57, 2.03, 23.75], [-3.52, -2.03, 7.24], [-5.28, -1.02, 7.84], [-5.28, -3.05, 9.44], [-3.52, -2.03, 11.06], [-5.28, -1.02, 11.61], [-3.52, -2.03, 13.3], [-5.28, -1.02, 13.86], [-5.28, -3.05, 15.47], [-3.52, -2.03, 17.09], [-5.28, -1.02, 17.65], [-3.53, -2.03, 19.35], [-5.29, -1.01, 19.86], [-5.29, -3.06, 21.53], [-3.54, -2.05, 23.03], [-5.3, -1.03, 23.74], [-5.28, 1.02, 7.24], [-7.05, 2.04, 7.84], [-7.04, 0.0, 9.44], [-5.28, 1.02, 11.06], [-7.05, 2.03, 11.61], [-5.28, 1.02, 13.3], [-7.05, 2.03, 13.86], [-7.05, 0.0, 15.47], [-5.28, 1.02, 17.09], [-7.05, 2.03, 17.65], [-5.29, 1.02, 19.35], [-7.05, 2.03, 19.86], [-7.04, -0.0, 21.53], [-5.3, 1.0, 23.07], [-7.05, 2.03, 23.75], [-7.05, 4.07, 7.24], [-8.81, 5.09, 7.84], [-8.8, 3.06, 9.44], [-7.05, 4.07, 11.06], [-8.81, 5.09, 11.61], [-7.05, 4.07, 13.3], [-8.81, 5.09, 13.86], [-8.81, 3.05, 15.47], [-7.05, 4.07, 17.09], [-8.81, 5.09, 17.65], [-7.05, 4.07, 19.35], [-8.81, 5.08, 19.86], [-8.81, 3.05, 21.53], [-7.02, 4.07, 23.07], [-8.8, 5.06, 23.74], [-1.76, 1.02, 7.24], [-3.52, 2.04, 7.84], [-3.52, 0.0, 9.44], [-1.76, 1.02, 11.06], [-3.52, 2.03, 11.61], [-1.76, 1.02, 13.3], [-3.52, 2.03, 13.86], [-3.52, 0.0, 15.47], [-1.76, 1.02, 17.09], [-3.52, 2.03, 17.65], [-1.76, 1.02, 19.36], [-3.53, 2.03, 19.86], [-3.53, 0.0, 21.54], [-1.79, 1.01, 23.06], [-3.54, 2.04, 23.75], [-3.52, 4.07, 7.24], [-5.28, 5.09, 7.84], [-5.28, 3.06, 9.44], [-3.52, 4.07, 11.06], [-5.28, 5.09, 11.61], [-3.52, 4.07, 13.3], [-5.28, 5.09, 13.86], [-5.28, 3.05, 15.47], [-3.52, 4.07, 17.09], [-5.28, 5.09, 17.65], [-3.52, 4.07, 19.36], [-5.29, 5.08, 19.85], [-5.28, 3.06, 21.54], [-3.52, 4.08, 23.06], [-5.27, 5.1, 23.74], [-5.28, 7.12, 7.24], [-7.05, 8.14, 7.84], [-7.04, 6.11, 9.44], [-5.28, 7.12, 11.06], [-7.05, 8.14, 11.61], [-5.28, 7.12, 13.3], [-7.05, 8.14, 13.86], [-7.05, 6.1, 15.47], [-5.28, 7.12, 17.09], [-7.05, 8.14, 17.65], [-5.28, 7.12, 19.35], [-7.05, 8.14, 19.85], [-7.04, 6.1, 21.52], [-5.26, 7.14, 23.02], [-7.04, 8.12, 23.71], [-10.57, 4.07, 7.24], [-8.81, -7.12, 7.84], [-12.32, 3.06, 9.44], [-10.57, 4.07, 11.06], [-8.81, -7.12, 11.61], [-10.57, 4.07, 13.3], [-8.81, -7.12, 13.86], [0.0, 0.0, 15.47], [-10.57, 4.07, 17.09], [-8.81, -7.12, 17.65], [-10.57, 4.07, 19.35], [-8.81, -7.12, 19.86], [-0.01, 0.0, 21.54], [-10.57, 4.06, 23.06], [-8.82, -7.13, 23.74], [-8.81, -5.08, 7.24], [-1.76, 5.09, 7.84], [-1.75, 3.06, 9.44], [-8.81, -5.09, 11.06], [-1.76, 5.09, 11.61], [-8.81, -5.09, 13.3], [-1.76, 5.09, 13.86], [-1.76, 3.05, 15.47], [-8.81, -5.09, 17.09], [-1.76, 5.09, 17.65], [-8.81, -5.09, 19.36], [-1.76, 5.09, 19.85], [-1.76, 3.05, 21.55], [-8.8, -5.09, 23.06], [-1.75, 5.1, 23.73], [-10.57, -2.03, 7.24], [-3.52, 8.14, 7.84], [-3.52, 6.11, 9.44], [-10.57, -2.03, 11.06], [-3.52, 8.14, 11.61], [-10.57, -2.03, 13.3], [-3.52, 8.14, 13.86], [-3.52, 6.1, 15.47], [-10.57, -2.03, 17.09], [-3.52, 8.14, 17.65], [-10.57, -2.03, 19.35], [-3.52, 8.14, 19.85], [-3.51, 6.11, 21.54], [-10.56, -2.01, 23.05], [-3.5, 8.16, 23.73], [-3.52, 10.17, 7.24], [-1.76, -1.02, 7.84], [-5.28, 9.16, 9.44], [-3.52, 10.17, 11.06], [-1.76, -1.02, 11.61], [-3.52, 10.17, 13.3], [-1.76, -1.02, 13.86], [-5.28, 9.15, 15.47], [-3.52, 10.17, 17.09], [-1.76, -1.02, 17.65], [-3.52, 10.17, 19.35], [-1.76, -1.02, 19.85], [-5.28, 9.16, 21.52], [-3.54, 10.19, 23.04], [-1.79, -1.01, 23.74], [-8.53, 3.53, 37.56], [-0.9, -0.87, 35.79], [-10.88, 2.86, 33.12], [-8.53, 3.54, 31.6], [-9.1, 1.16, 29.68], [-10.85, 2.87, 27.84], [-8.56, 3.49, 26.23], [-9.12, -7.66, 37.56], [-5.01, 0.14, 35.79], [-2.66, 0.82, 33.12], [-9.12, -7.65, 31.6], [-0.9, -0.92, 29.66], [-2.69, 0.83, 27.87], [-9.11, -7.62, 26.4], [-4.42, 2.51, 37.56], [-9.12, 1.16, 35.79], [-6.77, 1.84, 33.12], [-4.42, 2.52, 31.6], [-5.03, 0.16, 29.68], [-6.78, 1.83, 27.85], [-4.43, 2.55, 26.33], [-6.18, -4.6, 37.56], [-2.07, 3.19, 35.79], [-8.53, -5.28, 33.12], [-6.18, -4.6, 31.6], [-10.28, 5.17, 29.7], [-8.53, -5.28, 27.92], [-6.25, -4.59, 26.35], [-10.29, -3.59, 37.56], [-6.18, 4.21, 35.79], [-3.83, 4.89, 33.12], [-10.29, -3.58, 31.6], [-2.11, 3.23, 29.74], [-3.84, 4.9, 27.87], [-10.29, -3.6, 26.4], [-5.6, 6.58, 37.56], [-6.77, -6.98, 35.79], [-7.94, 5.91, 33.12], [-5.59, 6.59, 31.6], [-6.22, 4.22, 29.69], [-7.9, 5.86, 27.83], [-5.66, 6.53, 26.24], [-7.36, -0.54, 37.56], [-3.25, 7.26, 35.79], [-9.71, -1.21, 33.12], [-7.36, -0.53, 31.6], [-7.88, -2.86, 29.69], [-9.7, -1.16, 27.84], [-7.31, -0.49, 26.24], [-11.47, 0.48, 37.56], [-3.83, -3.93, 35.79], [-5.01, 8.96, 33.12], [-11.47, 0.48, 31.6], [-3.24, 7.31, 29.65], [-5.0, 9.0, 27.8], [-11.39, 0.43, 26.22], [-3.25, -1.55, 37.56], [-7.94, -2.91, 35.79], [-5.6, -2.23, 33.12], [-3.25, -1.55, 31.6], [-3.81, -3.92, 29.62], [-5.63, -2.23, 27.84], [-3.21, -1.43, 26.24]], "relaxed_positions_A": [[-5.28, -5.08, 7.24], [-7.05, -4.07, 7.84], [-7.04, -6.1, 9.44], [-5.28, -5.09, 11.06], [-7.05, -4.07, 11.61], [-5.28, -5.09, 13.3], [-7.05, -4.07, 13.86], [-7.05, -6.1, 15.47], [-5.28, -5.09, 17.09], [-7.05, -4.07, 17.65], [-5.29, -5.09, 19.35], [-7.05, -4.07, 19.89], [-7.05, -6.11, 21.55], [-5.26, -5.11, 23.06], [-7.04, -4.08, 23.76], [-7.05, -2.03, 7.24], [-8.81, -1.02, 7.84], [-8.8, -3.05, 9.44], [-7.05, -2.03, 11.06], [-8.81, -1.02, 11.61], [-7.05, -2.03, 13.3], [-8.81, -1.02, 13.86], [-8.81, -3.05, 15.47], [-7.05, -2.03, 17.09], [-8.81, -1.02, 17.65], [-7.05, -2.04, 19.35], [-8.81, -1.01, 19.89], [-8.8, -3.05, 21.55], [-7.04, -2.05, 23.06], [-8.79, -1.01, 23.76], [-8.81, 1.02, 7.24], [-10.57, 2.04, 7.84], [-10.56, 0.0, 9.44], [-8.81, 1.02, 11.06], [-10.57, 2.03, 11.61], [-8.81, 1.02, 13.3], [-10.57, 2.03, 13.86], [-10.57, 0.0, 15.47], [-8.81, 1.02, 17.09], [-10.57, 2.03, 17.65], [-8.81, 1.02, 19.35], [-10.57, 2.03, 19.89], [-10.56, 0.0, 21.53], [-8.81, 1.02, 23.08], [-10.57, 2.03, 23.76], [-3.52, -2.03, 7.24], [-5.28, -1.02, 7.84], [-5.28, -3.05, 9.44], [-3.52, -2.03, 11.06], [-5.28, -1.02, 11.61], [-3.52, -2.03, 13.3], [-5.28, -1.02, 13.86], [-5.28, -3.05, 15.47], [-3.52, -2.03, 17.09], [-5.28, -1.02, 17.65], [-3.53, -2.03, 19.35], [-5.29, -1.02, 19.89], [-5.29, -3.06, 21.53], [-3.54, -2.05, 23.04], [-5.3, -1.02, 23.74], [-5.28, 1.02, 7.24], [-7.05, 2.04, 7.84], [-7.04, 0.0, 9.44], [-5.28, 1.02, 11.06], [-7.05, 2.03, 11.61], [-5.28, 1.02, 13.3], [-7.05, 2.03, 13.86], [-7.05, 0.0, 15.47], [-5.28, 1.02, 17.09], [-7.05, 2.03, 17.65], [-5.29, 1.02, 19.35], [-7.05, 2.03, 19.89], [-7.05, 0.0, 21.53], [-5.3, 1.01, 23.07], [-7.05, 2.04, 23.75], [-7.05, 4.07, 7.24], [-8.81, 5.09, 7.84], [-8.8, 3.06, 9.44], [-7.05, 4.07, 11.06], [-8.81, 5.09, 11.61], [-7.05, 4.07, 13.3], [-8.81, 5.09, 13.86], [-8.81, 3.05, 15.47], [-7.05, 4.07, 17.09], [-8.81, 5.09, 17.65], [-7.04, 4.07, 19.35], [-8.81, 5.08, 19.89], [-8.81, 3.05, 21.53], [-7.03, 4.07, 23.07], [-8.8, 5.06, 23.75], [-1.76, 1.02, 7.24], [-3.52, 2.04, 7.84], [-3.52, 0.0, 9.44], [-1.76, 1.02, 11.06], [-3.52, 2.03, 11.61], [-1.76, 1.02, 13.3], [-3.52, 2.03, 13.86], [-3.52, 0.0, 15.47], [-1.76, 1.02, 17.09], [-3.52, 2.03, 17.65], [-1.76, 1.02, 19.35], [-3.53, 2.03, 19.89], [-3.53, 0.01, 21.54], [-1.79, 1.02, 23.07], [-3.54, 2.05, 23.76], [-3.52, 4.07, 7.24], [-5.28, 5.09, 7.84], [-5.28, 3.06, 9.44], [-3.52, 4.07, 11.06], [-5.28, 5.09, 11.61], [-3.52, 4.07, 13.3], [-5.28, 5.09, 13.86], [-5.28, 3.05, 15.47], [-3.52, 4.07, 17.09], [-5.28, 5.09, 17.65], [-3.52, 4.07, 19.35], [-5.28, 5.08, 19.89], [-5.28, 3.06, 21.54], [-3.52, 4.08, 23.07], [-5.28, 5.1, 23.76], [-5.28, 7.12, 7.24], [-7.05, 8.14, 7.84], [-7.04, 6.11, 9.44], [-5.28, 7.12, 11.06], [-7.05, 8.14, 11.61], [-5.28, 7.12, 13.3], [-7.05, 8.14, 13.86], [-7.05, 6.1, 15.47], [-5.28, 7.12, 17.09], [-7.05, 8.14, 17.65], [-5.28, 7.12, 19.35], [-7.05, 8.14, 19.89], [-7.04, 6.09, 21.53], [-5.27, 7.14, 23.04], [-7.04, 8.12, 23.72], [-10.57, 4.07, 7.24], [-8.81, -7.12, 7.84], [-12.32, 3.06, 9.44], [-10.57, 4.07, 11.06], [-8.81, -7.12, 11.61], [-10.57, 4.07, 13.3], [-8.81, -7.12, 13.86], [0.0, 0.0, 15.47], [-10.57, 4.07, 17.09], [-8.81, -7.12, 17.65], [-10.57, 4.07, 19.35], [-8.81, -7.12, 19.89], [-0.01, 0.0, 21.55], [-10.57, 4.06, 23.07], [-8.82, -7.12, 23.76], [-8.81, -5.08, 7.24], [-1.76, 5.09, 7.84], [-1.75, 3.06, 9.44], [-8.81, -5.09, 11.06], [-1.76, 5.09, 11.61], [-8.81, -5.09, 13.3], [-1.76, 5.09, 13.86], [-1.76, 3.05, 15.47], [-8.81, -5.09, 17.09], [-1.76, 5.09, 17.65], [-8.81, -5.09, 19.36], [-1.76, 5.09, 19.89], [-1.76, 3.05, 21.56], [-8.8, -5.09, 23.07], [-1.75, 5.1, 23.76], [-10.57, -2.03, 7.24], [-3.52, 8.14, 7.84], [-3.52, 6.11, 9.44], [-10.57, -2.03, 11.06], [-3.52, 8.14, 11.61], [-10.57, -2.03, 13.3], [-3.52, 8.14, 13.86], [-3.52, 6.1, 15.47], [-10.57, -2.03, 17.09], [-3.52, 8.14, 17.65], [-10.57, -2.03, 19.35], [-3.52, 8.14, 19.89], [-3.51, 6.11, 21.54], [-10.56, -2.01, 23.07], [-3.5, 8.16, 23.74], [-3.52, 10.17, 7.24], [-1.76, -1.02, 7.84], [-5.28, 9.16, 9.44], [-3.52, 10.17, 11.06], [-1.76, -1.02, 11.61], [-3.52, 10.17, 13.3], [-1.76, -1.02, 13.86], [-5.28, 9.15, 15.47], [-3.52, 10.17, 17.09], [-1.76, -1.02, 17.65], [-3.52, 10.17, 19.35], [-1.76, -1.02, 19.89], [-5.28, 9.16, 21.53], [-3.54, 10.19, 23.06], [-1.79, -1.01, 23.75], [-8.53, 3.53, 37.59], [-0.89, -0.87, 35.82], [-10.88, 2.86, 33.16], [-8.53, 3.54, 31.63], [-9.1, 1.16, 29.74], [-10.84, 2.89, 27.91], [-8.54, 3.53, 26.31], [-9.11, -7.65, 37.59], [-5.0, 0.14, 35.82], [-2.65, 0.83, 33.16], [-9.11, -7.65, 31.63], [-0.89, -0.9, 29.73], [-2.69, 0.81, 27.93], [-9.11, -7.64, 26.45], [-4.42, 2.52, 37.59], [-9.11, 1.16, 35.82], [-6.76, 1.84, 33.16], [-4.42, 2.52, 31.63], [-5.02, 0.16, 29.74], [-6.78, 1.82, 27.9], [-4.42, 2.52, 26.4], [-6.18, -4.6, 37.59], [-2.07, 3.2, 35.82], [-8.53, -5.28, 33.16], [-6.18, -4.6, 31.63], [-10.28, 5.2, 29.75], [-8.52, -5.27, 27.96], [-6.21, -4.6, 26.4], [-10.29, -3.59, 37.59], [-6.18, 4.21, 35.82], [-3.83, 4.89, 33.16], [-10.29, -3.58, 31.63], [-2.08, 3.21, 29.78], [-3.83, 4.91, 27.93], [-10.29, -3.59, 26.45], [-5.59, 6.58, 37.59], [-6.76, -6.97, 35.82], [-7.94, 5.91, 33.16], [-5.59, 6.59, 31.63], [-6.2, 4.22, 29.74], [-7.88, 5.88, 27.9], [-5.61, 6.56, 26.31], [-7.35, -0.53, 37.59], [-3.24, 7.26, 35.82], [-9.7, -1.21, 33.16], [-7.35, -0.53, 31.63], [-7.9, -2.88, 29.75], [-9.71, -1.15, 27.91], [-7.35, -0.52, 26.31], [-11.46, 0.48, 37.59], [-3.83, -3.92, 35.82], [-5.0, 8.96, 33.16], [-11.46, 0.49, 31.63], [-3.24, 7.29, 29.74], [-5.0, 9.01, 27.89], [-11.44, 0.46, 26.3], [-3.24, -1.55, 37.59], [-7.94, -2.91, 35.82], [-5.59, -2.23, 33.16], [-3.24, -1.55, 31.63], [-3.82, -3.92, 29.71], [-5.63, -2.24, 27.91], [-3.22, -1.51, 26.31]], "largest_force_eV_per_A": 0.019}, "notes_on_the_results": {"warnings": ["The Fermi level has reached r²SCAN's own valence band, whose carriers hold it back, so the barriers are less sure. The edges are read just behind the relaxed atoms.", "Bi₄Se₃ has few states at its Fermi level, which its faces, strain or doping can therefore move, and it's calculated without spin–orbit coupling."]}, "run_times": ["structure search with the learned potential PET-MAD and D3 (258 atoms): 586 s on 16 vCPUs (AMD EPYC).", "r²SCAN+rVV10 potentials and edges of a bulk crystal in our DFT code (5 atoms): 5 s on 16 vCPUs (AMD EPYC).", "HSE06 band edges of a bulk crystal in our DFT code (5 atoms): 5 s on 16 vCPUs (AMD EPYC).", "r²SCAN+rVV10 relaxation of a slab in our DFT code, 5 runs (63 to 258 atoms): 36 to 1,367 s each on 16 vCPUs (AMD EPYC).", "r²SCAN+rVV10 single point of a slab in our DFT code, 2 runs (258 atoms): 516 to 719 s each on 60 vCPUs (AMD EPYC, Intel Xeon).", "r²SCAN+rVV10 single point of a slab in our DFT code, 3 runs (63 to 195 atoms): 110 to 527 s each on 16 vCPUs (AMD EPYC, Intel Xeon)."]}